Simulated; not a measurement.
{"material": "amorphous Si₆₈La₂₁Al₁₁ oxynitride with 33% N", "family": "silicate, aluminate and oxynitride glasses", "design": {"Al": 11, "Mg": 0, "Sr": 0, "La": 21, "Y": 0, "Sc": 0, "Ta": 0, "Ti": 0, "nitrogen": 33}, "nominal_atomic_percent": {"Si": 26.36, "La": 8.14, "Al": 4.26, "O": 41.02, "N": 20.21}, "method": "One small cell of this glass, which a learned potential quenched from the melt. r²SCAN in the DFT code relaxed the atoms without spin, in a cell whose volume the potential had set, and HSE06 was run on the result. A gap lies between a cell's highest filled and lowest empty levels at Γ, so tail and defect states count. The formation energy is from the elements' crystals and O₂ and N₂ molecules, with no correction. The quench is many orders of magnitude faster than any real melt's, and the glass has no hydrogen or pores, so a deposited film may be denser or lighter. This composition may crystallise, unmix or lose nitrogen when it is really melted.", "check_against_measurements": "None of these values has been checked against measurements.", "atoms_in_the_cell": {"Al": 3, "La": 7, "N": 16, "O": 33, "Si": 21}, "shows_crystalline_order": false, "formation_energy_ev_per_atom": -2.468, "r2scan_gap_ev": 3.396, "hse06_gap_ev": 4.459, "relaxation": {"converged": true, "steps": 6, "energy_change_ev": -0.111, "largest_force_left_ev_per_angstrom": 0.051}, "structure_from_the_learned_potential": {"cubic_cell_side_angstrom": 10.261, "positions_angstrom": {"Al": [[0.867, 10.044, 6.635], [10.097, 2.07, 4.94], [5.43, 1.147, 8.196]], "La": [[2.234, 5.015, 4.552], [8.492, 5.018, 4.217], [2.884, 2.304, 0.502], [5.191, 9.949, 1.099], [3.407, 1.339, 4.767], [5.153, 5.59, 1.73], [6.935, 4.208, 8.385]], "N": [[0.026, 0.963, 3.256], [8.319, 1.588, 4.879], [2.381, 3.268, 8.366], [2.253, 6.894, 5.914], [9.406, 4.876, 9.105], [1.051, 1.643, 6.245], [2.473, 9.301, 7.35], [3.79, 7.97, 2.13], [8.655, 9.288, 3.304], [0.58, 9.047, 5.101], [7.395, 1.317, 2.179], [0.069, 3.561, 3.904], [10.008, 2.291, 8.609], [0.443, 3.038, 0.988], [9.705, 9.751, 7.834], [9.975, 7.007, 7.124]], "O": [[7.127, 8.373, 1.212], [5.962, 8.711, 3.49], [5.846, 2.075, 4.476], [6.516, 0.935, 9.828], [9.081, 0.505, 0.133], [6.702, 5.978, 10.211], [3.465, 4.781, 0.189], [3.985, 0.308, 9.341], [2.306, 2.667, 2.914], [8.619, 7.78, 9.395], [8.074, 2.984, 0.066], [5.986, 8.286, 9.255], [1.01, 8.667, 2.319], [7.512, 6.637, 2.985], [7.238, 3.982, 5.894], [3.435, 3.558, 5.776], [3.795, 8.863, 4.898], [6.58, 3.972, 2.754], [0.118, 6.397, 4.463], [2.467, 8.56, 10.185], [7.47, 7.966, 7.118], [4.154, 1.627, 6.915], [1.383, 0.456, 9.414], [4.986, 2.854, 8.76], [4.868, 2.054, 2.008], [4.167, 4.928, 7.83], [2.899, 0.157, 1.745], [6.82, 1.986, 7.23], [4.524, 6.32, 3.953], [0.511, 4.351, 6.831], [5.768, 9.972, 7.255], [1.684, 5.9, 8.706], [4.72, 7.603, 7.016]], "Si": [[7.042, 2.352, 5.685], [5.972, 8.465, 7.593], [0.935, 2.847, 7.495], [8.498, 0.751, 3.394], [0.212, 5.58, 8.011], [10.027, 0.627, 9.054], [2.626, 9.694, 8.991], [7.42, 8.216, 2.857], [7.768, 1.42, 0.462], [0.665, 2.637, 2.608], [0.142, 9.414, 3.495], [3.288, 8.124, 6.378], [2.459, 8.855, 1.564], [7.189, 7.507, 10.063], [3.867, 3.209, 7.398], [2.917, 4.883, 8.911], [6.183, 2.426, 2.844], [9.69, 3.42, 9.934], [4.456, 7.926, 3.689], [8.96, 8.207, 7.833], [0.649, 7.382, 5.65]]}}, "structure_relaxed_by_dft": {"cubic_cell_side_angstrom": 10.261, "positions_angstrom": {"Al": [[0.867, 10.042, 6.623], [10.107, 2.055, 4.927], [5.439, 1.153, 8.192]], "La": [[2.197, 4.998, 4.528], [8.514, 5.048, 4.202], [2.861, 2.296, 0.494], [5.156, 9.928, 1.095], [3.435, 1.355, 4.797], [5.183, 5.572, 1.748], [6.938, 4.245, 8.345]], "N": [[0.031, 0.952, 3.259], [8.336, 1.553, 4.892], [2.374, 3.265, 8.374], [2.266, 6.9, 5.888], [9.406, 4.886, 9.109], [1.061, 1.639, 6.241], [2.471, 9.292, 7.343], [3.762, 7.97, 2.131], [8.648, 9.277, 3.303], [0.567, 9.038, 5.098], [7.408, 1.327, 2.183], [0.045, 3.558, 3.891], [9.984, 2.292, 8.596], [0.443, 3.037, 0.975], [9.707, 9.735, 7.825], [9.988, 7.002, 7.115]], "O": [[7.129, 8.397, 1.206], [5.934, 8.748, 3.443], [5.874, 2.081, 4.495], [6.506, 0.927, 9.844], [9.073, 0.507, 0.117], [6.709, 5.999, 10.25], [3.437, 4.771, 0.217], [3.971, 0.32, 9.337], [2.291, 2.669, 2.91], [8.633, 7.78, 9.399], [8.069, 2.983, 0.054], [5.998, 8.275, 9.254], [0.994, 8.648, 2.322], [7.452, 6.657, 2.99], [7.327, 3.971, 5.893], [3.458, 3.584, 5.791], [3.812, 8.863, 4.905], [6.598, 3.959, 2.758], [0.131, 6.404, 4.454], [2.469, 8.564, 10.173], [7.469, 7.937, 7.123], [4.135, 1.631, 6.93], [1.378, 0.469, 9.397], [4.998, 2.86, 8.758], [4.849, 2.016, 2.07], [4.163, 4.926, 7.865], [2.867, 0.149, 1.743], [6.812, 2.008, 7.234], [4.57, 6.335, 3.943], [0.505, 4.343, 6.839], [5.789, 9.972, 7.262], [1.683, 5.906, 8.71], [4.732, 7.606, 7.026]], "Si": [[7.078, 2.349, 5.693], [5.985, 8.469, 7.598], [0.931, 2.842, 7.492], [8.507, 0.744, 3.394], [0.216, 5.576, 8.012], [10.014, 0.626, 9.036], [2.617, 9.7, 8.983], [7.397, 8.227, 2.848], [7.766, 1.419, 0.452], [0.658, 2.652, 2.599], [0.137, 9.41, 3.489], [3.303, 8.116, 6.377], [2.432, 8.847, 1.553], [7.203, 7.519, 10.076], [3.862, 3.218, 7.417], [2.912, 4.891, 8.935], [6.185, 2.416, 2.862], [9.68, 3.427, 9.923], [4.445, 7.928, 3.681], [8.968, 8.191, 7.838], [0.664, 7.377, 5.639]]}}, "run_times": ["a learned potential's quench at 7 K/ps in LAMMPS, 4 melts to a run, 4 runs (397 to 400 atoms): 4,510 to 5,756 s each on 4 vCPUs (AMD EPYC).", "a learned potential's quench of 6 small cells in LAMMPS (80 atoms): 226 s on 4 vCPUs (AMD EPYC).", "r²SCAN relaxation, 6 runs (80 atoms): 35 to 79 s each on 16 vCPUs (AMD EPYC, Intel Xeon).", "r²SCAN single point, 6 runs (80 atoms): 6 to 13 s each on 16 vCPUs (AMD EPYC, Intel Xeon).", "HSE06 single point, 6 runs (80 atoms): 18 to 56 s each on 16 vCPUs (AMD EPYC, Intel Xeon)."]}